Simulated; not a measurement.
{"material": "P6/mmm SrAg₅(11-21) on P2₁/m ZrS₃(001)", "family": "metals on semiconductors and insulators", "design": {"substrate": "ZrS3", "film": "SrAg5", "fit": 1}, "method": "One abrupt interface between two stoichiometric slabs in vacuum, at 0 K, with the film strained to the substrate. Indices are on the axes of each space group's standard setting. Each crystal was relaxed beforehand in r²SCAN+rVV10 in VASP. The learned potential PET-MAD ranked its faces and endings, and with D3 chose the arrangement, and but for magnetic metals and some other magnets set the film's thinning and inner displacements and each slab's far face, which DFT holds as they are. r²SCAN+rVV10 in our DFT code (PAW, 480 eV, dipole correction) relaxed up to 6 Å on each side of the interface, and the same atoms of each slab alone, for up to three pairs of endings. The values are those of the pair with the highest work of separation less the cost of its two cuts, which is the potential's less what the bare slabs gain in DFT. Band edges are those of the unstrained bulk crystals in HSE06, plus any spin–orbit shift from r²SCAN in VASP, lined up by the atoms' potentials in each slab's middle, and followed to the interface along any field there.", "check_against_measurements": {"summary": "The barriers were compared with published measurements on 249 pairs, whatever face was measured and with a pair's two barriers related by its measured gap, and were 0.45 eV off for electrons and 0.53 for holes (root mean square), with the largest misses on wide gaps. Their differences between two substrates under one metal beat predicting none, though for electrons only narrowly without the gaps of over 5 eV, but those between two metals on one substrate didn't: they were 0.44 eV off against 0.38, though 70% of those measured at 0.2 eV or more had the right sign. The works were compared with those of 62 pairs, mostly from liquid drops on ceramics or glass and then raised by 28% (the median by which the solid metals' calculated surface energies exceed their liquids' measured surface tensions), and were 0.76 J/m² too high on average, most of all on nitrides, SiC and diamond, and their differences were worse than predicting none (1.04 against 0.54 J/m²). The dipole is unchecked. Where two metals' barriers were calculated to differ by 0.65 eV or more, the measured difference was typically a third of that, so a ranking of metals is the calculation's, and may not hold in real contacts. The 25 electron barriers that were calculated at 0.6 eV or less, with 1.5 eV or more for holes, were 0.5 eV too low on average. About a fifth of the library was added after this comparison: most of its magnets, ordered alloys and semimetals, every crystal of over 24 atoms, and those with Pr, Nd or a noble gas. Eleven electron barriers with those metals, seven of them Cr's, were then 0.77 eV off, or 0.43 without Cr on BN, which was 2.2 eV too low. Three more were stopped unfinished.", "properties": {"electron barrier": {"bar": "missed, with an error in a change of substrate of 0.63 eV, against a bar of 0.40 and 1.31 for predicting no change", "least_change_taken_as_resolved": "0.65 eV"}, "hole barrier": {"bar": "missed, with an error in a change of substrate of 0.80 eV, against a bar of 0.40 and 1.71 for predicting no change", "least_change_taken_as_resolved": "0.8 eV"}}, "failed": {"a barrier's change between two metals on one substrate": "an error of 0.44 eV, against a bar of 0.40 and 0.38 for predicting no change", "work of separation": "an error in a change of 1.04 J/m², against a bar of 0.45 and 0.54 for predicting no change"}}, "known_limit": "Against measurements of liquid metals on crystals with a gap, this method's works of separation did worse than predicting no change. They are those of ideal, clean faces, and can be many times the measured ones, above all on diamond, SiC and nitrides.", "warnings": ["Nothing tests how far the two crystals would react in time, or whether this interface could be grown. Other faces, endings or oxygen contents can give very different values."], "substrate": {"formula": "ZrS3", "space_group": "P2_1/m", "lattice_lengths_A": [5.143, 3.637, 9.022], "face": "(001)", "cells_in_the_ending": 1, "outer_planes_before_relaxing": "S₂, Zr at 1.6 Å, S at 2.5 Å", "on_the_relaxed_bare_face": "each element's outermost atom lies at a depth of 0.0 Å for S and 1.6 Å for Zr", "hse06_gap_eV": 1.97, "r2scan_rvv10_gap_without_spin_orbit_coupling_eV": 1.43, "spin_orbit_coupling_included": true, "bare_ionisation_energy_eV": 6.6, "bare_electron_affinity_eV": 4.64}, "film": {"formula": "SrAg5", "space_group": "P6/mmm", "lattice_lengths_A": [5.697, 5.697, 4.548], "face": "(11-21)", "cells_in_the_ending": 1, "outer_planes_before_relaxing": "SrAg₄, Ag at 1.2 Å, SrAg₄ at 2.4 Å", "on_the_relaxed_bare_face": "each element's outermost atom lies at a depth of 0.0 Å for Ag and 0.1 Å for Sr", "note": "The lattice lengths are the unstrained crystal's, and the bare levels the strained film's.", "bare_work_function_eV": 3.57}, "fit": "2 cells of SrAg₅(11-21) on 6 of ZrS₃(001), with [1-100] along [100], in 112.2 Å² and 204 atoms; the film is strained by +4.2% and +1.7% in the plane and −2.3% along its normal", "values": {"electron_barrier_eV": 0.32, "hole_barrier_eV": 1.65, "work_of_separation_J_per_m2": 1.05, "shortest_distance_across_A": 2.58, "interface_dipole_eV": -1.39}, "standard_errors": {}, "definitions": {"electron_barrier_eV": "The substrate's conduction edge less the Fermi level.", "hole_barrier_eV": "The Fermi level less the substrate's valence edge.", "work_of_separation_J_per_m2": "The energy to part the interface into two relaxed slabs, with the film still strained.", "shortest_distance_across_A": "The shortest distance between an atom of the substrate and one of the film.", "interface_dipole_eV": "How far joining raises the film's levels against the substrate's, from where a common vacuum level puts them."}, "search": ["the learned potential PET-MAD, with D3's dispersion, relaxed 32 placings of 2 pairs of endings, and has a work of separation of 1.09 J/m² for this one", "ZrS₃ ends, before relaxing and in one cell of its face, in S₂, Zr at 1.6 Å, S at 2.5 Å", "SrAg₅ ends, before relaxing and in one cell of its face, in SrAg₄, Ag at 1.2 Å, SrAg₄ at 2.4 Å"], "other_endings": ["in the same DFT with SrAg₅ ending in Ag, SrAg₄ at 1.2 Å, Ag at 2.4 Å, which ranks 0.30 J/m² behind: electron barrier 0.17 eV, hole barrier 1.79 eV, dipole −1.16 eV and work of separation 0.75 J/m², with a bare work function of 3.66 eV for SrAg₅ and Ag–S nearest across (its joined cell's furthest atom, of Ag, moved 0.65 Å; less sure, for charge in r²SCAN's own bands)"], "bonding": "shortest distance across 2.58 Å (Ag–S, the film's atom first); contacts within 1.17 times their covalent radii and 0.7 Å of both atoms' shortest: Ag–S 8.9 per nm² at 2.58–2.80 Å, Sr–S 5.3 per nm² at 2.90–3.00 Å", "structure": {"cell_A": [[0.0, 10.286, 0.0], [-10.91, 0.0, 0.0], [0.0, 0.0, 50.4]], "symbols": "S S Zr S S Zr S S S S Zr S S Zr S S S S Zr S S Zr S S S S Zr S S Zr S S S S Zr S S Zr S S S S Zr S S Zr S S S S Zr S S Zr S S S S Zr S S Zr S S S S Zr S S Zr S S S S Zr S S Zr S S S S Zr S S Zr S S S S Zr S S Zr S S S S Zr S S Zr S S S S Zr S S Zr S S S S Zr S S Zr S S S S Zr S S Zr S S S S Zr S S Zr S S S S Zr S S Zr S S Ag Sr Ag Ag Ag Ag Ag Sr Ag Ag Ag Ag Ag Sr Ag Ag Ag Ag Ag Sr Ag Ag Ag Ag Ag Sr Ag Ag Ag Ag Ag Sr Ag Ag Ag Ag Ag Sr Ag Ag Ag Ag Ag Sr Ag Ag Ag Ag Ag Sr Ag Ag Ag Ag Ag Sr Ag Ag Ag Ag", "substrate_atoms": 144, "positions_from_the_learned_potential_A": [[-6.36, 5.06, 7.1], [-6.37, 1.98, 7.11], [-4.55, 0.95, 8.68], [-4.55, 3.52, 9.59], [-6.37, 0.94, 10.54], [-6.36, 3.52, 11.45], [-4.55, 2.47, 13.01], [-4.55, 4.54, 13.03], [-6.36, 1.09, 16.05], [-6.36, 3.15, 16.07], [-4.55, 2.11, 17.63], [-4.55, 4.68, 18.53], [-6.36, 2.11, 19.5], [-6.36, 4.68, 20.4], [-4.55, 3.64, 21.96], [-4.55, 0.56, 21.98], [-6.36, 2.25, 25.0], [-6.36, 4.31, 25.02], [-4.55, 3.27, 26.58], [-4.59, 0.71, 27.52], [-6.34, 3.27, 28.43], [-6.36, 0.79, 29.46], [-4.46, 4.38, 30.93], [-4.46, 2.17, 30.93], [-6.36, 10.2, 7.1], [-6.37, 7.12, 7.11], [-4.55, 6.09, 8.68], [-4.55, 8.66, 9.59], [-6.37, 6.08, 10.54], [-6.36, 8.66, 11.45], [-4.55, 7.62, 13.01], [-4.55, 9.68, 13.03], [-6.36, 6.23, 16.05], [-6.36, 8.29, 16.07], [-4.55, 7.25, 17.63], [-4.55, 9.82, 18.53], [-6.36, 7.25, 19.5], [-6.36, 9.82, 20.4], [-4.55, 8.78, 21.96], [-4.55, 5.7, 21.98], [-6.36, 7.39, 25.0], [-6.36, 9.46, 25.02], [-4.55, 8.42, 26.58], [-4.59, 5.83, 27.52], [-6.38, 8.41, 28.46], [-6.36, 5.76, 29.46], [-4.56, 9.84, 30.86], [-4.56, 6.99, 30.86], [-2.73, 5.06, 7.1], [-2.73, 1.98, 7.11], [-0.91, 0.95, 8.68], [-0.91, 3.52, 9.59], [-2.73, 0.94, 10.54], [-2.73, 3.52, 11.45], [-0.91, 2.47, 13.01], [-0.91, 4.54, 13.03], [-2.73, 1.09, 16.05], [-2.73, 3.15, 16.07], [-0.91, 2.11, 17.63], [-0.91, 4.68, 18.53], [-2.73, 2.11, 19.5], [-2.73, 4.68, 20.4], [-0.91, 3.64, 21.96], [-0.91, 0.56, 21.98], [-2.73, 2.25, 25.0], [-2.73, 4.31, 25.02], [-0.91, 3.27, 26.58], [-0.91, 0.7, 27.53], [-2.71, 3.27, 28.43], [-2.81, 0.74, 29.33], [-0.87, 4.78, 30.85], [-0.87, 1.77, 30.85], [-2.73, 10.2, 7.1], [-2.73, 7.12, 7.11], [-0.91, 6.09, 8.68], [-0.91, 8.66, 9.59], [-2.73, 6.08, 10.54], [-2.73, 8.66, 11.45], [-0.91, 7.62, 13.01], [-0.91, 9.68, 13.03], [-2.73, 6.23, 16.05], [-2.73, 8.29, 16.07], [-0.91, 7.25, 17.63], [-0.91, 9.82, 18.53], [-2.73, 7.25, 19.5], [-2.73, 9.82, 20.4], [-0.91, 8.78, 21.96], [-0.91, 5.7, 21.98], [-2.73, 7.39, 25.0], [-2.73, 9.46, 25.02], [-0.91, 8.42, 26.58], [-0.9, 5.85, 27.53], [-2.73, 8.41, 28.45], [-2.81, 5.81, 29.33], [-0.94, 9.96, 30.87], [-0.94, 6.87, 30.87], [-10.0, 5.06, 7.1], [-10.01, 1.98, 7.11], [-8.18, 0.95, 8.68], [-8.18, 3.52, 9.59], [-10.0, 0.94, 10.54], [-10.0, 3.52, 11.45], [-8.18, 2.47, 13.01], [-8.18, 4.54, 13.03], [-10.0, 1.09, 16.05], [-10.0, 3.15, 16.07], [-8.18, 2.11, 17.63], [-8.18, 4.68, 18.53], [-10.0, 2.11, 19.5], [-10.0, 4.68, 20.4], [-8.18, 3.64, 21.96], [-8.18, 0.56, 21.98], [-10.0, 2.25, 25.0], [-10.0, 4.31, 25.02], [-8.18, 3.27, 26.58], [-8.13, 0.71, 27.52], [-10.01, 3.27, 28.42], [-9.91, 0.73, 29.33], [-8.16, 4.37, 30.84], [-8.16, 2.19, 30.84], [-10.0, 10.2, 7.1], [-10.01, 7.12, 7.11], [-8.18, 6.09, 8.68], [-8.18, 8.66, 9.59], [-10.0, 6.08, 10.54], [-10.0, 8.66, 11.45], [-8.18, 7.62, 13.01], [-8.18, 9.68, 13.03], [-10.0, 6.23, 16.05], [-10.0, 8.29, 16.07], [-8.18, 7.25, 17.63], [-8.18, 9.82, 18.53], [-10.0, 7.25, 19.5], [-10.0, 9.82, 20.4], [-8.18, 8.78, 21.96], [-8.18, 5.7, 21.98], [-10.0, 7.39, 25.0], [-10.0, 9.46, 25.02], [-8.18, 8.42, 26.58], [-8.13, 5.83, 27.52], [-10.0, 8.41, 28.45], [-9.91, 5.82, 29.34], [-8.26, 9.87, 30.94], [-8.26, 6.97, 30.94], [-8.26, 8.44, 43.3], [-0.61, 8.43, 42.46], [-0.76, 5.0, 42.51], [-0.76, 1.59, 42.51], [-3.47, 5.83, 42.51], [-3.47, 0.76, 42.51], [-4.18, 8.44, 41.41], [-7.68, 8.44, 40.15], [-2.24, 10.13, 40.18], [-2.24, 6.74, 40.18], [-10.43, 5.85, 40.18], [-10.43, 0.74, 40.18], [-0.26, 8.44, 39.0], [-3.76, 8.44, 37.84], [-9.21, 10.15, 37.84], [-9.21, 6.72, 37.84], [-1.03, 0.72, 37.84], [-1.03, 5.87, 37.84], [-7.25, 8.43, 36.65], [-10.57, 8.44, 35.57], [-10.77, 5.1, 35.4], [-10.77, 1.5, 35.4], [-2.61, 5.81, 35.51], [-2.61, 0.78, 35.51], [-3.27, 8.44, 34.49], [-1.76, 3.28, 33.26], [-1.25, 10.05, 33.39], [-1.24, 6.83, 33.39], [-4.1, 0.74, 33.19], [-4.1, 5.84, 33.19], [-2.81, 3.3, 43.3], [-6.07, 3.29, 42.46], [-6.21, 10.14, 42.51], [-6.21, 6.74, 42.51], [-8.93, 0.68, 42.51], [-8.93, 5.91, 42.51], [-9.64, 3.29, 41.41], [-2.22, 3.29, 40.15], [-7.69, 4.99, 40.18], [-7.7, 1.6, 40.18], [-4.98, 0.71, 40.18], [-4.97, 5.88, 40.18], [-5.72, 3.29, 39.0], [-9.21, 3.29, 37.84], [-3.76, 5.01, 37.84], [-3.76, 1.58, 37.84], [-6.48, 5.87, 37.84], [-6.48, 0.72, 37.84], [-1.73, 3.29, 36.67], [-5.3, 3.3, 35.63], [-5.34, 10.13, 35.45], [-5.33, 6.75, 35.45], [-7.99, 0.73, 35.49], [-7.99, 5.85, 35.49], [-8.82, 3.29, 34.46], [-6.43, 8.43, 32.65], [-6.76, 4.8, 33.21], [-6.75, 1.78, 33.22], [-9.43, 5.96, 33.12], [-9.44, 0.65, 33.11]], "relaxed_positions_A": [[-6.36, 5.06, 7.1], [-6.37, 1.98, 7.11], [-4.55, 0.95, 8.68], [-4.55, 3.52, 9.59], [-6.37, 0.94, 10.54], [-6.36, 3.52, 11.45], [-4.55, 2.47, 13.01], [-4.55, 4.54, 13.03], [-6.36, 1.09, 16.05], [-6.36, 3.15, 16.07], [-4.55, 2.11, 17.63], [-4.55, 4.68, 18.53], [-6.36, 2.11, 19.5], [-6.36, 4.68, 20.4], [-4.55, 3.64, 21.96], [-4.55, 0.56, 21.98], [-6.36, 2.25, 25.0], [-6.36, 4.31, 25.02], [-4.55, 3.27, 26.58], [-4.59, 0.71, 27.5], [-6.35, 3.27, 28.42], [-6.37, 0.78, 29.49], [-4.5, 4.4, 30.87], [-4.5, 2.15, 30.87], [-6.36, 10.2, 7.1], [-6.37, 7.12, 7.11], [-4.55, 6.09, 8.68], [-4.55, 8.66, 9.59], [-6.37, 6.08, 10.54], [-6.36, 8.66, 11.45], [-4.55, 7.62, 13.01], [-4.55, 9.68, 13.03], [-6.36, 6.23, 16.05], [-6.36, 8.29, 16.07], [-4.55, 7.25, 17.63], [-4.55, 9.82, 18.53], [-6.36, 7.25, 19.5], [-6.36, 9.82, 20.4], [-4.55, 8.78, 21.96], [-4.55, 5.7, 21.98], [-6.36, 7.39, 25.0], [-6.36, 9.46, 25.02], [-4.55, 8.42, 26.58], [-4.59, 5.84, 27.5], [-6.38, 8.42, 28.45], [-6.37, 5.77, 29.49], [-4.57, 9.82, 30.86], [-4.57, 7.01, 30.86], [-2.73, 5.06, 7.1], [-2.73, 1.98, 7.11], [-0.91, 0.95, 8.68], [-0.91, 3.52, 9.59], [-2.73, 0.94, 10.54], [-2.73, 3.52, 11.45], [-0.91, 2.47, 13.01], [-0.91, 4.54, 13.03], [-2.73, 1.09, 16.05], [-2.73, 3.15, 16.07], [-0.91, 2.11, 17.63], [-0.91, 4.68, 18.53], [-2.73, 2.11, 19.5], [-2.73, 4.68, 20.4], [-0.91, 3.64, 21.96], [-0.91, 0.56, 21.98], [-2.73, 2.25, 25.0], [-2.73, 4.31, 25.02], [-0.91, 3.27, 26.58], [-0.91, 0.7, 27.52], [-2.72, 3.27, 28.43], [-2.82, 0.73, 29.35], [-0.88, 4.79, 30.87], [-0.88, 1.76, 30.87], [-2.73, 10.2, 7.1], [-2.73, 7.12, 7.11], [-0.91, 6.09, 8.68], [-0.91, 8.66, 9.59], [-2.73, 6.08, 10.54], [-2.73, 8.66, 11.45], [-0.91, 7.62, 13.01], [-0.91, 9.68, 13.03], [-2.73, 6.23, 16.05], [-2.73, 8.29, 16.07], [-0.91, 7.25, 17.63], [-0.91, 9.82, 18.53], [-2.73, 7.25, 19.5], [-2.73, 9.82, 20.4], [-0.91, 8.78, 21.96], [-0.91, 5.7, 21.98], [-2.73, 7.39, 25.0], [-2.73, 9.46, 25.02], [-0.91, 8.42, 26.58], [-0.91, 5.84, 27.52], [-2.73, 8.42, 28.44], [-2.82, 5.82, 29.35], [-0.93, 9.94, 30.85], [-0.94, 6.9, 30.85], [-10.0, 5.06, 7.1], [-10.01, 1.98, 7.11], [-8.18, 0.95, 8.68], [-8.18, 3.52, 9.59], [-10.0, 0.94, 10.54], [-10.0, 3.52, 11.45], [-8.18, 2.47, 13.01], [-8.18, 4.54, 13.03], [-10.0, 1.09, 16.05], [-10.0, 3.15, 16.07], [-8.18, 2.11, 17.63], [-8.18, 4.68, 18.53], [-10.0, 2.11, 19.5], [-10.0, 4.68, 20.4], [-8.18, 3.64, 21.96], [-8.18, 0.56, 21.98], [-10.0, 2.25, 25.0], [-10.0, 4.31, 25.02], [-8.18, 3.27, 26.58], [-8.14, 0.71, 27.5], [-10.01, 3.27, 28.42], [-9.91, 0.73, 29.34], [-8.18, 4.38, 30.81], [-8.18, 2.18, 30.81], [-10.0, 10.2, 7.1], [-10.01, 7.12, 7.11], [-8.18, 6.09, 8.68], [-8.18, 8.66, 9.59], [-10.0, 6.08, 10.54], [-10.0, 8.66, 11.45], [-8.18, 7.62, 13.01], [-8.18, 9.68, 13.03], [-10.0, 6.23, 16.05], [-10.0, 8.29, 16.07], [-8.18, 7.25, 17.63], [-8.18, 9.82, 18.53], [-10.0, 7.25, 19.5], [-10.0, 9.82, 20.4], [-8.18, 8.78, 21.96], [-8.18, 5.7, 21.98], [-10.0, 7.39, 25.0], [-10.0, 9.46, 25.02], [-8.18, 8.42, 26.58], [-8.14, 5.84, 27.5], [-10.0, 8.42, 28.44], [-9.91, 5.82, 29.34], [-8.25, 9.87, 30.93], [-8.25, 6.97, 30.92], [-8.25, 8.43, 43.29], [-0.6, 8.43, 42.45], [-0.75, 4.99, 42.5], [-0.75, 1.59, 42.49], [-3.46, 5.82, 42.5], [-3.46, 0.76, 42.5], [-4.17, 8.43, 41.4], [-7.67, 8.43, 40.13], [-2.23, 10.13, 40.17], [-2.23, 6.74, 40.17], [-10.42, 5.84, 40.17], [-10.42, 0.74, 40.16], [-0.25, 8.43, 38.99], [-3.75, 8.43, 37.83], [-9.2, 10.15, 37.83], [-9.2, 6.72, 37.83], [-1.02, 0.72, 37.83], [-1.02, 5.86, 37.83], [-7.22, 8.43, 36.65], [-10.55, 8.43, 35.58], [-10.76, 5.06, 35.39], [-10.76, 1.52, 35.39], [-2.6, 5.81, 35.5], [-2.61, 0.76, 35.5], [-3.27, 8.43, 34.47], [-1.75, 3.28, 33.3], [-1.2, 10.03, 33.41], [-1.21, 6.83, 33.41], [-4.09, 0.71, 33.16], [-4.1, 5.86, 33.16], [-2.8, 3.29, 43.29], [-6.06, 3.29, 42.45], [-6.2, 10.14, 42.5], [-6.2, 6.73, 42.49], [-8.92, 0.68, 42.5], [-8.92, 5.9, 42.5], [-9.62, 3.29, 41.4], [-2.21, 3.29, 40.13], [-7.68, 4.99, 40.17], [-7.68, 1.6, 40.17], [-4.96, 0.7, 40.17], [-4.96, 5.88, 40.16], [-5.71, 3.29, 38.99], [-9.2, 3.29, 37.83], [-3.75, 5.0, 37.83], [-3.75, 1.57, 37.83], [-6.47, 5.86, 37.83], [-6.47, 0.72, 37.83], [-1.74, 3.29, 36.68], [-5.35, 3.29, 35.63], [-5.33, 10.13, 35.44], [-5.33, 6.73, 35.44], [-7.98, 0.74, 35.48], [-7.98, 5.83, 35.48], [-8.79, 3.29, 34.45], [-6.46, 8.42, 32.69], [-6.75, 4.82, 33.18], [-6.74, 1.75, 33.18], [-9.42, 5.95, 33.12], [-9.42, 0.64, 33.11]], "largest_force_eV_per_A": 0.052}, "run_times": ["structure search with the learned potential PET-MAD and D3 (204 atoms): 366 s on 16 vCPUs (AMD EPYC).", "r²SCAN+rVV10 potentials and edges of a bulk crystal in our DFT code (8 atoms): 8 s on 16 vCPUs (AMD EPYC).", "HSE06 band edges of a bulk crystal in our DFT code (8 atoms): 9 s on 16 vCPUs (AMD EPYC).", "r²SCAN+rVV10 relaxation of a slab in our DFT code, 5 runs (60 to 204 atoms): 92 to 833 s each on 16 vCPUs (Intel Xeon).", "r²SCAN+rVV10 single point of a slab in our DFT code, 2 runs (204 atoms): 453 to 476 s each on 60 vCPUs (Intel Xeon).", "r²SCAN+rVV10 single point of a slab in our DFT code, 3 runs (60 to 144 atoms): 139 to 182 s each on 16 vCPUs (Intel Xeon)."]}